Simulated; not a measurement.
{"material": "amorphous Si₈₄Ti₁₀Sc₆ oxynitride with 10% N", "family": "silicate, aluminate and oxynitride glasses", "design": {"Al": 0, "Mg": 0, "Sr": 0, "La": 0, "Y": 0, "Sc": 6, "Ta": 0, "Ti": 10, "nitrogen": 10}, "nominal_atomic_percent": {"Si": 29.2, "Ti": 3.48, "Sc": 2.09, "O": 58.71, "N": 6.52}, "method": "One small cell of this glass, which a learned potential quenched from the melt. r²SCAN in the DFT code relaxed the atoms without spin, in a cell whose volume the potential had set, and HSE06 was run on the result. A gap lies between a cell's highest filled and lowest empty levels at Γ, so tail and defect states count. The formation energy is from the elements' crystals and O₂ and N₂ molecules, with no correction. The quench is many orders of magnitude faster than any real melt's, and the glass has no hydrogen or pores, so a deposited film may be denser or lighter. This composition may crystallise, unmix or lose nitrogen when it is really melted.", "check_against_measurements": "None of these values has been checked against measurements.", "atoms_in_the_cell": {"N": 5, "O": 46, "Sc": 1, "Si": 23, "Ti": 3}, "shows_crystalline_order": false, "formation_energy_ev_per_atom": -2.739, "r2scan_gap_ev": 2.721, "hse06_gap_ev": 3.953, "relaxation": {"converged": true, "steps": 7, "energy_change_ev": -0.113, "largest_force_left_ev_per_angstrom": 0.042}, "structure_from_the_learned_potential": {"cubic_cell_side_angstrom": 10.403, "positions_angstrom": {"N": [[5.079, 2.014, 6.682], [2.346, 1.284, 2.706], [8.599, 0.753, 9.662], [4.921, 10.289, 2.457], [1.422, 5.747, 8.732]], "O": [[2.734, 6.028, 4.613], [0.206, 5.99, 5.602], [7.677, 0.321, 1.867], [3.078, 9.757, 4.412], [0.188, 4.731, 0.625], [9.973, 10.177, 4.608], [6.612, 10.324, 7.711], [0.874, 6.468, 2.415], [6.669, 8.316, 1.83], [2.131, 7.488, 6.805], [1.125, 1.709, 4.847], [8.76, 4.549, 2.511], [4.554, 6.825, 1.328], [6.614, 3.474, 3.707], [10.106, 2.987, 8.94], [0.938, 0.589, 9.322], [2.918, 4.828, 6.769], [8.046, 5.279, 4.94], [7.484, 1.461, 5.749], [3.072, 3.207, 8.598], [8.516, 7.326, 6.523], [3.02, 10.388, 0.485], [9.84, 1.085, 7.187], [7.11, 2.584, 0.735], [4.421, 2.154, 1.218], [4.963, 7.949, 3.76], [5.574, 10.054, 5.244], [2.28, 8.643, 9.113], [2.766, 4.923, 1.275], [6.542, 5.99, 2.855], [8.854, 5.934, 8.791], [3.094, 3.503, 4.381], [3.426, 0.635, 8.403], [5.351, 4.441, 0.648], [5.403, 2.396, 9.239], [0.913, 3.72, 2.855], [7.913, 8.486, 8.895], [3.911, 5.636, 9.33], [5.123, 4.883, 5.462], [0.584, 9.183, 2.426], [9.286, 2.651, 4.18], [10.369, 8.004, 8.272], [1.192, 8.074, 4.479], [6.217, 10.025, 10.295], [9.551, 2.145, 1.53], [9.221, 7.364, 3.837]], "Sc": [[6.358, 3.375, 5.622]], "Si": [[1.492, 7.465, 8.302], [3.649, 0.823, 1.721], [5.574, 2.872, 0.367], [4.631, 9.537, 4.015], [3.554, 4.793, 5.29], [2.393, 10.259, 9.41], [1.618, 6.846, 5.433], [7.431, 4.813, 3.44], [2.852, 4.819, 8.369], [1.986, 2.54, 3.754], [0.255, 7.784, 3.149], [4.135, 5.48, 0.544], [8.863, 7.432, 8.126], [9.63, 3.211, 2.735], [5.648, 7.247, 2.471], [6.332, 9.863, 1.53], [7.369, 10.015, 9.11], [8.251, 1.436, 0.824], [4.215, 2.056, 8.161], [9.085, 6.512, 5.236], [6.133, 0.699, 6.366], [1.254, 5.06, 1.764], [10.0, 1.342, 8.778]], "Ti": [[9.469, 1.242, 5.402], [1.38, 10.252, 3.818], [10.234, 4.783, 9.261]]}}, "structure_relaxed_by_dft": {"cubic_cell_side_angstrom": 10.403, "positions_angstrom": {"N": [[5.056, 1.989, 6.657], [2.372, 1.263, 2.741], [8.594, 0.761, 9.649], [4.927, 10.258, 2.444], [1.388, 5.727, 8.725]], "O": [[2.754, 6.051, 4.619], [0.203, 6.008, 5.613], [7.679, 0.328, 1.866], [3.106, 9.742, 4.425], [0.164, 4.773, 0.651], [10.005, 10.175, 4.716], [6.638, 10.341, 7.697], [0.872, 6.505, 2.433], [6.694, 8.312, 1.819], [2.15, 7.475, 6.838], [1.131, 1.695, 4.827], [8.746, 4.551, 2.497], [4.572, 6.824, 1.312], [6.635, 3.459, 3.708], [10.119, 3.001, 8.934], [0.942, 0.596, 9.319], [2.894, 4.845, 6.767], [8.056, 5.283, 4.929], [7.477, 1.469, 5.732], [3.047, 3.189, 8.571], [8.491, 7.322, 6.522], [3.007, 10.369, 0.498], [9.835, 1.097, 7.199], [7.096, 2.581, 0.721], [4.414, 2.132, 1.207], [4.969, 7.927, 3.75], [5.614, 10.036, 5.221], [2.264, 8.635, 9.136], [2.758, 4.953, 1.28], [6.536, 5.972, 2.848], [8.877, 5.928, 8.761], [3.085, 3.519, 4.382], [3.429, 0.612, 8.413], [5.331, 4.426, 0.651], [5.378, 2.4, 9.219], [0.905, 3.722, 2.841], [7.922, 8.486, 8.897], [3.881, 5.619, 9.328], [5.117, 4.876, 5.476], [0.585, 9.226, 2.473], [9.287, 2.632, 4.144], [10.364, 8.009, 8.244], [1.198, 8.086, 4.514], [6.232, 10.031, 10.288], [9.539, 2.158, 1.493], [9.224, 7.388, 3.844]], "Sc": [[6.348, 3.367, 5.617]], "Si": [[1.477, 7.469, 8.315], [3.658, 0.803, 1.72], [5.556, 2.859, 0.347], [4.657, 9.516, 4.011], [3.554, 4.802, 5.296], [2.389, 10.256, 9.419], [1.625, 6.845, 5.46], [7.435, 4.806, 3.44], [2.831, 4.795, 8.367], [1.994, 2.542, 3.747], [0.264, 7.819, 3.188], [4.133, 5.484, 0.535], [8.859, 7.437, 8.113], [9.617, 3.211, 2.712], [5.664, 7.242, 2.455], [6.348, 9.855, 1.517], [7.367, 10.016, 9.095], [8.237, 1.434, 0.811], [4.198, 2.036, 8.139], [9.08, 6.525, 5.237], [6.143, 0.696, 6.347], [1.245, 5.093, 1.781], [10.006, 1.351, 8.779]], "Ti": [[9.469, 1.255, 5.409], [1.417, 10.263, 3.881], [10.226, 4.789, 9.279]]}}, "run_times": ["a learned potential's quench at 7 K/ps in LAMMPS, 4 melts to a run, 4 runs (400 atoms): 3,967 to 5,258 s each on 4 vCPUs (AMD EPYC).", "a learned potential's quench of 6 small cells in LAMMPS (78 atoms): 327 s on 4 vCPUs (AMD EPYC).", "r²SCAN relaxation, 6 runs (78 to 83 atoms): 53 to 210 s each on 16 vCPUs (AMD EPYC, Intel Xeon).", "r²SCAN single point, 6 runs (78 to 83 atoms): 10 to 21 s each on 16 vCPUs (AMD EPYC, Intel Xeon).", "HSE06 single point, 6 runs (78 to 83 atoms): 20 to 40 s each on 16 vCPUs (AMD EPYC, Intel Xeon)."]}